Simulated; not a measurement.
{"series": "The wires of Al3Hf (D022) along [110]", "what_changes": "the diameter, and with it the cross-section's shape and any surplus element", "about": "These values are gathered from the members' own records, and the series may have further members that aren't given here. A pair of members is compared in the methods that have both. The methods disagree on it if two put it in opposite orders, each by more than any stated margin, and it's otherwise too close to tell if one is within that margin. Signs are counted likewise. A percentage is null where the mean size is within the margin. Agreement between methods doesn't show that they're right.", "quantities": [{"quantity": "the ballistic conductance per area along [110], in 1/(fΩ m²)", "methods_and_checks": [{"for": ["0.48 nm, of Al4Hf2"], "about": "Plane-wave DFT in VASP, for perfect, free-standing cuts through the crystal, relaxed in r²SCAN in their shortest repeat, and scaled to each other method's lattice. Sizes are nominal. The ballistic conductance counts the open channels at 300 K, and isn't a resistivity. It hasn't been checked against measurements."}, {"for": ["0.56 nm, of Al6Hf2", "0.79 nm, of Al12Hf4", "0.97 nm, of Al18Hf6", "1.28 nm, of Al31Hf11"], "about": "Plane-wave DFT in VASP, for perfect, free-standing cuts through the crystal, relaxed in r²SCAN in their shortest repeat, and scaled to each other method's lattice. PBEsol+SOC has spin–orbit coupling. Sizes are nominal. The ballistic conductance counts the open channels at 300 K, and isn't a resistivity. It hasn't been checked against measurements."}], "members": [{"member": "0.48 nm, of Al4Hf2", "note": "An atom moved by 0.6 Å from the ideal cut, so this has partly rebuilt itself, and may no longer have the named faces or the crystal's packing. It has moments in r²SCAN, unlike the bulk in these runs. r²SCAN tends to overestimate a metal's moments, so they may be too large or spurious. In r²SCAN two starts ended in different states of the spins. ", "r²SCAN": 0.483, "PBEsol": 0.636, "RPBE": 0.615}, {"member": "0.56 nm, of Al6Hf2", "note": "An atom moved by 0.8 Å from the ideal cut, so this has partly rebuilt itself, and may no longer have the named faces or the crystal's packing. It has moments in r²SCAN, unlike the bulk in these runs. r²SCAN tends to overestimate a metal's moments, so they may be too large or spurious. The methods differ by over half on the largest moment, which is part of their spread. In PBEsol two starts ended in different states of the spins. ", "r²SCAN": 0.729, "PBEsol": 0.967, "RPBE": 0.807, "PBEsol+SOC": 0.96}, {"member": "0.79 nm, of Al12Hf4", "note": "It has moments in r²SCAN, unlike the bulk in these runs. r²SCAN tends to overestimate a metal's moments, so they may be too large or spurious. Only r²SCAN's values are of a state with spin, as the other methods' final runs have none, which is part of their spread. In r²SCAN two starts ended in different states of the spins, and this is the lowest that we found. In r²SCAN and RPBE the conductance changes by over half within 0.1 eV of the chemical potential, so a small error in the levels would move it much. In PBEsol+SOC it has a gap, so only thermal carriers conduct, and their number is very unsure, as these functionals usually underestimate gaps. The work function is then counted from within that gap.", "r²SCAN": 0.263, "PBEsol": 0.32, "RPBE": 0.292, "PBEsol+SOC": 0.193}, {"member": "0.97 nm, of Al18Hf6", "r²SCAN": 0.518, "PBEsol": 0.522, "RPBE": 0.509, "PBEsol+SOC": 0.395}, {"member": "1.28 nm, of Al31Hf11", "r²SCAN": 0.369, "PBEsol": 0.369, "RPBE": 0.369, "PBEsol+SOC": 0.337}], "agreement": {"margin": 0.01, "all methods": {"on_each_member's_sign": {"agree": 5, "disagree": 0}, "on_each_pair's_order": {"agree": 9, "disagree": 1}}, "PBEsol against r²SCAN": {"on_each_member's_sign": {"agree": 5, "disagree": 0}, "on_each_pair's_order": {"agree": 9, "disagree": 1}, "mean_difference": 0.0904, "mean_absolute_difference_as_percent_of_the_mean_size": 19.1, "mean_absolute_difference_in_changes_between_members_as_percent_of_their_mean_size": 57.8}, "RPBE against r²SCAN": {"on_each_member's_sign": {"agree": 5, "disagree": 0}, "on_each_pair's_order": {"agree": 9, "disagree": 1}, "mean_difference": 0.046, "mean_absolute_difference_as_percent_of_the_mean_size": 10.5, "mean_absolute_difference_in_changes_between_members_as_percent_of_their_mean_size": 33.3}, "PBEsol+SOC against r²SCAN": {"on_each_member's_sign": {"agree": 4, "disagree": 0}, "on_each_pair's_order": {"agree": 6, "disagree": 0}, "mean_difference": 0.0015, "mean_absolute_difference_as_percent_of_the_mean_size": 24.3, "mean_absolute_difference_in_changes_between_members_as_percent_of_their_mean_size": 71.1}}}, {"quantity": "the excess energy over the bulk and any surplus element, for the nominal surface, in J/m²", "methods_and_checks": [{"for": ["0.48 nm, of Al4Hf2"], "about": "Plane-wave DFT in VASP, for perfect, free-standing cuts through the crystal, relaxed in r²SCAN in their shortest repeat, and scaled to each other method's lattice. Sizes are nominal. The ballistic conductance counts the open channels at 300 K, and isn't a resistivity. It hasn't been checked against measurements."}, {"for": ["0.56 nm, of Al6Hf2", "0.79 nm, of Al12Hf4", "0.97 nm, of Al18Hf6", "1.28 nm, of Al31Hf11"], "about": "Plane-wave DFT in VASP, for perfect, free-standing cuts through the crystal, relaxed in r²SCAN in their shortest repeat, and scaled to each other method's lattice. PBEsol+SOC has spin–orbit coupling. Sizes are nominal. The ballistic conductance counts the open channels at 300 K, and isn't a resistivity. It hasn't been checked against measurements."}], "members": [{"member": "0.48 nm, of Al4Hf2", "note": "An atom moved by 0.6 Å from the ideal cut, so this has partly rebuilt itself, and may no longer have the named faces or the crystal's packing. It has moments in r²SCAN, unlike the bulk in these runs. r²SCAN tends to overestimate a metal's moments, so they may be too large or spurious. In r²SCAN two starts ended in different states of the spins. ", "r²SCAN": 1.96, "PBEsol": 2.01, "RPBE": 1.66}, {"member": "0.56 nm, of Al6Hf2", "note": "An atom moved by 0.8 Å from the ideal cut, so this has partly rebuilt itself, and may no longer have the named faces or the crystal's packing. It has moments in r²SCAN, unlike the bulk in these runs. r²SCAN tends to overestimate a metal's moments, so they may be too large or spurious. The methods differ by over half on the largest moment, which is part of their spread. In PBEsol two starts ended in different states of the spins. ", "r²SCAN": 1.83, "PBEsol": 1.89, "RPBE": 1.54}, {"member": "0.79 nm, of Al12Hf4", "note": "It has moments in r²SCAN, unlike the bulk in these runs. r²SCAN tends to overestimate a metal's moments, so they may be too large or spurious. Only r²SCAN's values are of a state with spin, as the other methods' final runs have none, which is part of their spread. In r²SCAN two starts ended in different states of the spins, and this is the lowest that we found. In r²SCAN and RPBE the conductance changes by over half within 0.1 eV of the chemical potential, so a small error in the levels would move it much. In PBEsol+SOC it has a gap, so only thermal carriers conduct, and their number is very unsure, as these functionals usually underestimate gaps. The work function is then counted from within that gap.", "r²SCAN": 1.82, "PBEsol": 1.88, "RPBE": 1.55}, {"member": "0.97 nm, of Al18Hf6", "r²SCAN": 1.84, "PBEsol": 1.89, "RPBE": 1.56}, {"member": "1.28 nm, of Al31Hf11", "r²SCAN": 1.9, "PBEsol": 1.95, "RPBE": 1.61}], "agreement": {"margin": 0.03, "all methods": {"on_each_member's_sign": {"agree": 5, "disagree": 0}, "on_each_pair's_order": {"agree": 7, "disagree": 0, "too_close_to_tell": 3}}, "PBEsol against r²SCAN": {"on_each_member's_sign": {"agree": 5, "disagree": 0}, "on_each_pair's_order": {"agree": 7, "disagree": 0, "too_close_to_tell": 3}, "mean_difference": 0.054, "mean_absolute_difference_as_percent_of_the_mean_size": 2.9, "mean_absolute_difference_in_changes_between_members_as_percent_of_their_mean_size": 8.6}, "RPBE against r²SCAN": {"on_each_member's_sign": {"agree": 5, "disagree": 0}, "on_each_pair's_order": {"agree": 7, "disagree": 0, "too_close_to_tell": 3}, "mean_difference": -0.286, "mean_absolute_difference_as_percent_of_the_mean_size": 15.3, "mean_absolute_difference_in_changes_between_members_as_percent_of_their_mean_size": 20.0}}}]}